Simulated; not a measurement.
{"formula": "Hg2SiF6", "space_group": "P-1", "property": "effective masses", "method": {"name": "r²SCAN+rVV10 without spin–orbit coupling or phonons, as the bare bands' conductivity masses, averaged over each edge's carriers at 300 K", "program": "The DFT code and BoltzTraP2 26.3.1", "known_error": "In our tests against HSE06 with spin–orbit coupling, r²SCAN's mean masses were 8% off for the electrons of 12 semiconductors and 13% off for the holes of nine, which were mostly too light."}, "notes": ["A carrier's mass is the harmonic mean over directions.", "The distance to the next band is the least at one k-point, among the states within 0.1 eV of the edge.", "Coordinates of k are in the reciprocal axes of the conventional cell.", "The remaining notes are on the crystal's structure and ground state.", "The gap of a halide in r²SCAN+rVV10 is typically 25 to 35% too narrow, by our tests."], "structure": {"cell": {"a": 4.958, "b": 4.918, "c": 5.527, "alpha": 95.76, "beta": 89.12, "gamma": 106.65}, "sites": [["Hg", "2i", 0.4088, 0.6398, 0.3582], ["Si", "1a", 0, 0, 0], ["F", "2i", 0.1295, 0.8891, 0.7385], ["F", "2i", 0.1979, 0.3371, 0.9713], ["F", "2i", 0.2718, 0.9462, 0.1611]], "relaxed_in": "r²SCAN+rVV10", "starting_structure": "a guess, made by putting other elements into another crystal's structure, and relaxing or resizing it with learned potentials"}, "values": {"electron_mass_mₑ": 2.1, "electron_masses_by_direction_mₑ": {"at 4° from b": 0.87, "at 16° from the normal to the bc plane": 4.4, "at 15° from the normal to the ab plane": 18}, "electron_mass_within_layers_mₑ": 1.6, "electron_density_of_states_mass_mₑ": 5.3, "effective_density_of_conduction_states_at_300_K_per_cm3": 3.1e+20, "conduction_bottom_at": "zone-boundary point k = (0.5, −0.5, 0.5)", "distance_to_the_next_conduction_band_eV": 2.72, "hole_mass_mₑ": 2.6, "hole_masses_by_direction_mₑ": {"at 18° from [01−1]": 1.4, "at 21° from [111]": 3.4, "at 19° from a": 6.2}, "hole_mass_within_layers_mₑ": 2.7, "hole_density_of_states_mass_mₑ": 3.0, "effective_density_of_valence_states_at_300_K_per_cm3": 1.3e+20, "valence_top_at": "zone-boundary point k = (0.5, −0.5, 0.5)", "distance_to_the_next_valence_band_eV": 1.49}, "ground_state": {"method": "r²SCAN+rVV10", "program": "dft", "energy_above_hull_meV_per_atom": 0, "magnetic_order": "none"}, "run_times": {"this_property": ["r²SCAN+rVV10 single point with band energies, 5 runs (9 atoms, 72 k-points): from 4 s (bands at 300 k-points) to 16 s (bands at 320 k-points) on 16 vCPUs, summing to 40 s.", "BoltzTraP2, band interpolation and Boltzmann transport (9 atoms, 2 bands, 741 irreducible k-points): 10 s on 4 vCPUs (Intel Xeon).", "Together these used 11 vCPU-minutes."]}}